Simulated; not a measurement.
{"reaction": "SiH3N(CH3)2 + CH3CH(CH3)OH → SiH2(N(CH3)2)(OCH(CH3)2) + H2", "what": "Protolysis in the gas: the CH3CH(CH3)O of CH3CH(CH3)OH takes the place of H on Si, and that leaves with its H.", "about": "One reaction of two uncharged molecules in the gas. The first is a precursor for atomic layer or chemical vapour deposition, a fragment of one or the product of its earlier exchanges, and the other a co-reactant, etchant, by-product or radical that it may meet. Such reactions run where doses overlap, and are only analogues of those on a surface. The reaction was listed by rule, so the same pair may react faster in another way, and its molecules may never have been made. Each is taken as a monomer, though some, such as BH3 and many of Al's, dimerise. Formulas show which atoms are joined, and no multiple bonds.", "method": {"program": "PySCF 2.15.1, in Gaussian basis sets with density fitting. Elements beyond Kr have scalar-relativistic core potentials, and lighter ones no relativity.", "search": "The learned potential OrbMol-v2 searched each molecule's shapes, conformers and spins. It sought the path from random guesses with the bonds half made, and by drawing the free molecules together, and followed each saddle down on both sides. Isomers of one complex are taken to interconvert freely.", "structures": "The lowest few forms of each molecule and the lowest path's saddles were relaxed in ωB97X-D3(BJ), in def2-TZVP with def2-SVP on C and H. So were that path's intermediates, and the reactants' complex and the deepest one where the potential binds them by over 34 kJ/mol, in one whole spin. That functional also gave the harmonic vibrations (by finite differences), the dipoles, the Mayer bond orders and the Hirshfeld charges, whose free atoms are spherical, spin-restricted Hartree–Fock ones.", "energies": "Single points on those structures in def2-TZVPD, with no counterpoise correction. ωB97M-V is the main method, and each molecule has the spin that is lowest in it. Open shells are unrestricted, and so is a singlet saddle, pair's complex or molecule with a partly filled d shell, where ωB97X-D3(BJ) finds that lower. Those states were tested for stability only in that functional, from which the others start. The d⁰ molecules of Cr, Ru and Os were tested too, unless a doubt says otherwise, but are taken as open shells only where all four functionals prefer that by 8 kJ/mol or more, since exact exchange favours it. Other singlet molecules are restricted and untested. r²SCAN has no exact exchange, and usually puts barriers too low. Spin–orbit coupling is left out, but for the levels of free O, OH and halogen atoms, which are from separate first-order PBE0 runs in our DFT code.", "CCSD(T)": "On restricted Hartree–Fock orbitals with a frozen core, in def2-TZVPP, plus MP2's change on going to def2-QZVPP. It isn't extrapolated to a complete basis. Transition metals' outer s and p shells, and the d shells of Ga to Br and In to I, are correlated in these valence bases with no counterpoise correction, which overbinds their saddles and complexes (by up to 26 kJ/mol, or 39%, in a few tests in MP2).", "thermal_terms": "Ideal gases at 1 bar, of rigid rotors with unscaled harmonic vibrations, each in one conformer. The entropy of modes under about 100 cm⁻¹ is damped by Grimme's formula. All the methods share these terms.", "rates": "Transition-state theory from the free reactants over each saddle, with Eckart's tunnelling. That is in series with their meeting, as hard spheres 5 Å across, and with the products' parting, by detailed balance with such a meeting (or for a single product, with its falling apart at kT/h). They're forward rates, in the limit of high pressure, with any complex in a steady state. An error of 10 kJ/mol changes one eightfold at 300 °C. The shared entropies' error can be tenfold too, and isn't in the spread."}, "known_errors": ["Against measurements on small molecules, ωB97M-V missed three of our five marks. Its reaction enthalpies are off by 7 kJ/mol on average (8%) in 27 cases with no transition metal, which passed, and by 20 (24%) in 14 with one, which missed. Its 16 rates of abstraction are off threefold on average, which passed. Its 12 other rates are off twentyfold, and their changes between like cases by 106%, which missed. The worst are its only two of transition metals: Ti(NMe2)4 with NH3 is ten million times too slow, for no known reason, and Fe(CO)4 with H2, which changes spin, 20,000 times too fast. Its 20 activation energies are off by 7 kJ/mol (42%), which missed. In that order CCSD(T), which lacks that Ti case, is off by 6%, 16%, elevenfold, eightfold and 21%. Four more cases have no calculated rate. Nearly all the rates are of silanes and germanes, and none is of Mo, W, Ru, Rh or Ir, nor of an exchange between centres, a silylation, an addition to an oxo or a transfer of O.", "In 47 random cases with a rate, most of them small, a separate search from other random starts gave one over ten times higher in 1 (2%), by 300,000 times, and over ten times lower in 2.", "DFT refines only the potential's lowest saddle for a stage, unless that fails. "], "molecules": {"SiH3N(CH3)2": {"spin": "singlet", "reacting_bonds": ["Si–H 1.49 Å, order 0.95"], "charges_e": ["Si +0.34"], "dipole_D": 1.06, "symmetry_number": 1}, "CH3CH(CH3)OH": {"spin": "singlet", "reacting_bonds": ["H–O 0.96 Å, order 0.98"], "dipole_D": 1.7, "symmetry_number": 1}, "SiH2(N(CH3)2)(OCH(CH3)2)": {"spin": "singlet", "reacting_bonds": ["Si–O 1.65 Å, order 1.14"], "charges_e": ["Si +0.40"], "dipole_D": 1.91, "symmetry_number": 1}, "H2": {"spin": "singlet", "reacting_bonds": ["H–H 0.76 Å, order 1.00"], "dipole_D": 0.0, "symmetry_number": 2}}, "reaction_enthalpy_at_298_K_kJ_mol": {"ωB97M-V": -107.5, "PW6B95-D3(BJ)": -106.0, "PBE0-D3(BJ)": -99.1, "r²SCAN-D4": -109.7, "CCSD(T)": -107.9, "range": "10.6 kJ/mol, 10% of their mean size", "signs": "agree"}, "of_which_zero_point_kJ_mol": -15.6, "reaction_entropy_at_298_K_J_mol_K": -65.4, "ωB97M-V_reaction_free_energy_at_1_bar_kJ_mol": {"100 °C": -82.5, "200 °C": -75.3, "300 °C": -68.2, "400 °C": -61.3}, "paths": [{"whole_spin": "singlet", "tries": 184, "path": "The lowest found. A lower one may exist.", "stages": [{"saddle_between": "the reactants' complex and the products' complex, by descents on the potential, whose saddle is like this one", "imaginary_mode_cm-1": "1236i", "enthalpy_over_the_free_reactants_at_298_K_kJ_mol": {"ωB97M-V": 106.5, "PW6B95-D3(BJ)": 106.4, "PBE0-D3(BJ)": 98.6, "r²SCAN-D4": 93.7, "CCSD(T)": 112.9, "range": "19.2 kJ/mol, 19% of their mean size", "signs": "agree"}, "of_which_zero_point_kJ_mol": -3.5, "entropy_at_298_K_J_mol_K": -189.5, "parting": ["Si–H 1.78 Å, order 0.52", "H–O 1.13 Å, order 0.52"], "forming": ["Si–O 1.85 Å, order 0.64", "H–H 1.15 Å, order 0.38"], "other_bonds_between_the_two": ["Si–H 1.91 Å, order 0.15"], "charge_on_the_first_reactants_atoms_e": -0.13, "structure_Å": "C 0.00 0.00 0.00; H -0.11 0.68 0.87; H 0.20 -1.01 0.38; H 0.88 0.34 -0.57; N -1.19 0.00 -0.83; C -1.46 1.31 -1.39; H -0.60 1.66 -2.00; H -1.64 2.07 -0.60; H -2.35 1.28 -2.04; Si -2.29 -1.31 -1.01; H -3.14 -1.79 0.11; H -1.00 -2.42 -0.45; H -3.28 -0.64 -1.92; C -0.34 -1.91 -3.82; H -0.15 -1.68 -4.88; H 0.39 -2.68 -3.50; H -0.17 -1.00 -3.22; C -1.77 -2.42 -3.65; H -2.48 -1.63 -3.95; C -2.05 -3.70 -4.42; H -1.91 -3.53 -5.50; H -1.37 -4.50 -4.10; H -3.09 -4.03 -4.25; O -2.05 -2.66 -2.25; H -1.24 -2.84 -1.48"}]}], "rates": {"°C": [100, 200, 300, 400], "log10_rate_constant_cm3_per_molecule_and_s": {"ωB97M-V": [-30.8, -27.8, -25.8, -24.3], "PW6B95-D3(BJ)": [-30.8, -27.8, -25.8, -24.3], "PBE0-D3(BJ)": [-29.7, -26.9, -25.1, -23.7], "r²SCAN-D4": [-29.0, -26.4, -24.6, -23.3], "CCSD(T)": [-31.7, -28.5, -26.4, -24.8], "range": [2.7, 2.1, 1.8, 1.5]}, "ωB97M-V_log10_chance_per_collision": [-21.4, -18.4, -16.5, -15.0], "ωB97M-V_limited_at_300_°C_by": "a saddle", "ωB97M-V_tunnelling_factor_at_the_highest_saddle": [3.2, 1.9, 1.5, 1.4]}, "run_times": ["search over shapes, conformers and spins, with the learned potential OrbMol-v2, 4 runs (2 to 23 atoms): 12 to 85 s each on 4 vCPUs (AMD EPYC, Intel Xeon).", "ωB97X-D3(BJ) relaxations and vibrations, and single points in four functionals, in PySCF, 3 runs (2 to 13 atoms): 8 to 245 s each on 4 vCPUs (AMD EPYC).", "ωB97X-D3(BJ) relaxations and vibrations, and single points in four functionals, in PySCF (23 atoms): 1,370 s on 8 vCPUs (AMD EPYC).", "search for a reaction's path, with the learned potential OrbMol-v2, 2 runs (25 atoms): 1,004 to 1,308 s each on 16 vCPUs (AMD EPYC).", "ωB97X-D3(BJ) saddle search and vibrations, and single points in four functionals, in PySCF (25 atoms): 1,803 s on 8 vCPUs (AMD EPYC).", "CCSD(T) in a triple-zeta basis, and MP2 in that and a quadruple-zeta one, in PySCF, 2 runs (23 to 25 atoms): 4,911 to 5,038 s each on 32 vCPUs (AMD EPYC).", "CCSD(T) in a triple-zeta basis, and MP2 in that and a quadruple-zeta one, in PySCF, 2 runs (12 to 13 atoms): 253 to 349 s each on 8 vCPUs (AMD EPYC, Intel Xeon).", "CCSD(T) in a triple-zeta basis, and MP2 in that and a quadruple-zeta one, in PySCF (2 atoms): 4 s on 4 vCPUs (AMD EPYC)."]}